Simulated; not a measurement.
{"material": "Fm-3m PbS(111) on P6₃/mmc Mg₃BN₃(10-10)", "family": "junctions of semiconductors and insulators", "design": {"substrate": "Mg3BN3", "film": "PbS", "fit": 1}, "method": "One abrupt interface between two stoichiometric slabs in vacuum, at 0 K, with the film strained to the substrate. Indices are on the axes of each space group's standard setting. Each crystal was relaxed beforehand in r²SCAN+rVV10 in VASP. The learned potential PET-MAD ranked its faces and endings, and with D3 chose the arrangement, and but for magnetic metals and some other magnets set the film's thinning and inner displacements and each slab's far face, which DFT holds as they are. r²SCAN+rVV10 in our DFT code (PAW, 480 eV, dipole correction) relaxed up to 6 Å on each side of the interface, and the same atoms of each slab alone, for up to three pairs of endings. The values are those of the pair with the highest work of separation less the cost of its two cuts, which is the potential's. Band edges are those of the unstrained bulk crystals in HSE06, plus any spin–orbit shift, lined up by the atoms' potentials in each slab's middle, and followed to the interface along any field there. The spin–orbit shifts of PbS are HSE06's own, on that build. They're how far the whole zone's edges move, against the mean potential, when the coupling is turned on.", "check_against_measurements": {"summary": "The valence offsets were compared with published measurements on 103 pairs, whatever face was measured, and the conduction offsets on 40, many of them derived from measured gaps. They were 0.91 and 0.93 eV off (root mean square). Half of the valence offsets were within 0.38 eV, but 19 missed by over 1 eV, and the worst by 3.9 eV. Sorted afterwards, those with a face that is said to be made neutral by a partly filled plane, or with a warning of a field, did no better than predicting no change, and those with a gap of over 6 eV were about 1.2 eV off. The work and the dipole are unchecked. About a fifth of the library was added after this comparison: most of its magnets, ordered alloys and semimetals, every crystal of over 24 atoms, and those with Pr, Nd or a noble gas.", "properties": {"valence offset": {"bar": "missed, with a mean error in a change of 0.92 eV, against a bar of 0.35 and 1.76 for predicting no change", "least_change_taken_as_resolved": "0.95 eV"}, "conduction offset": {"bar": "missed, with a mean error in a change of 0.70 eV, against a bar of 0.35 and 1.42 for predicting no change", "least_change_taken_as_resolved": "0.95 eV"}}}, "known_limit": "Our DFT code often warns that a k-mesh, which is shifted off Γ, lacks the crystal's symmetry. For 107 bulk crystals with that warning, the HSE06 gaps were within 0.1 eV of VASP's. Its effect on the slabs is untested.", "warnings": ["Nothing tests how far the two crystals would react in time, or whether this interface could be grown. Other faces, endings or oxygen contents can give very different values."], "caution": "Some of these results are doubtful; see the notes after them.", "substrate": {"formula": "Mg3BN3", "space_group": "P6_3/mmc", "lattice_lengths_A": [3.521, 3.521, 15.99], "face": "(10-10)", "cells_in_the_ending": 1, "outer_planes_before_relaxing": "Mg₂N, Mg₂B₂N₄ at 1.0 Å, Mg₂N at 2.0 Å", "on_the_relaxed_bare_face": "each element's outermost atom lies at a depth of 0.0 Å for N, 0.0 Å for Mg and 0.9 Å for B", "hse06_gap_eV": 2.58, "r2scan_rvv10_gap_without_spin_orbit_coupling_eV": 1.81, "spin_orbit_coupling_included": false, "bare_ionisation_energy_eV": 4.66, "bare_electron_affinity_eV": 2.08}, "film": {"formula": "PbS", "space_group": "Fm-3m", "lattice_lengths_A": [5.944, 5.944, 5.944], "face": "(111)", "cells_in_the_ending": 2, "outer_planes_before_relaxing": "Pb, S₂ at 1.7 Å", "on_the_relaxed_bare_face": "each element's outermost atom lies at a depth of 0.0 Å for Pb and 1.3 Å for S", "note": "The lattice lengths are the unstrained crystal's, and the bare levels the strained film's.", "hse06_gap_eV": 0.3, "r2scan_rvv10_gap_without_spin_orbit_coupling_eV": 0.59, "spin_orbit_coupling_included": true, "bare_ionisation_energy_eV": 3.91, "bare_electron_affinity_eV": 3.61}, "fit": "8 cells of PbS(111) on 2 of Mg₃BN₃(10-10), with [1-21] along [1-210], in 112.6 Å² and 280 atoms; the film is strained by −3.3% and −4.9% in the plane and +5.0% along its normal", "values": {"valence_offset_eV": 0.75, "conduction_offset_eV": -1.52, "work_of_separation_J_per_m2": 0.76, "shortest_distance_across_A": 2.38, "interface_dipole_eV": 0.01, "alignment": "straddling (type I), with the lower conduction edge in PbS and the higher valence edge in PbS"}, "standard_errors": {}, "definitions": {"valence_offset_eV": "The film's valence edge less the substrate's.", "conduction_offset_eV": "The film's conduction edge less the substrate's.", "work_of_separation_J_per_m2": "The energy to part the interface into two relaxed slabs, with the film still strained.", "shortest_distance_across_A": "The shortest distance between an atom of the substrate and one of the film.", "interface_dipole_eV": "How far joining raises the film's levels against the substrate's, from where a common vacuum level puts them."}, "search": ["the learned potential PET-MAD, with D3's dispersion, relaxed 32 placings, and has a work of separation of 0.74 J/m² for this one", "Mg₃BN₃ ends, before relaxing and in one cell of its face, in Mg₂N, Mg₂B₂N₄ at 1.0 Å, Mg₂N at 2.0 Å", "PbS(111) is made neutral by a partly filled outer plane, and ends, before relaxing and in 2 cells of its face, in Pb, S₂ at 1.7 Å"], "other_endings": [], "bonding": "shortest distance across 2.38 Å (Pb–N, the film's atom first); contacts within 1.17 times their covalent radii and 0.7 Å of both atoms' shortest: Pb–N 1.8 per nm² at 2.38–2.40 Å, S–Mg 4.4 per nm² at 2.54–2.71 Å, Pb–Mg 1.8 per nm² at 2.95–3.08 Å", "structure": {"cell_A": [[7.042, 0.0, 0.0], [0.0, 15.99, 0.0], [0.0, 0.0, 57.6]], "symbols": "Mg Mg N Mg Mg B B N N N N Mg Mg N Mg Mg N Mg Mg B B N N N N Mg Mg N Mg Mg N Mg Mg B B N N N N Mg Mg N Mg Mg N Mg Mg B B N N N N Mg Mg N Mg Mg N Mg Mg B B N N N N Mg Mg N Mg Mg N Mg Mg B B N N N N Mg Mg N Mg Mg N Mg Mg B B N N N N Mg Mg N Mg Mg N Mg Mg B B N N N N Mg Mg N Mg Mg N Mg Mg B B N N N N Mg Mg N Mg Mg N Mg Mg B B N N N N Mg Mg N Mg Mg N Mg Mg B B N N N N Mg Mg N Mg Mg N Mg Mg B B N N N N Mg Mg N Pb S S Pb Pb S S Pb Pb S S Pb Pb S S Pb Pb S S Pb Pb S S Pb Pb S S Pb Pb S S Pb Pb S S Pb Pb S S Pb Pb S S Pb Pb S S Pb Pb S S Pb Pb S S Pb Pb S S Pb Pb S S Pb Pb S S Pb Pb S S Pb Pb S S Pb Pb S S Pb Pb S S Pb Pb S S Pb Pb S S Pb Pb S S Pb Pb S S Pb Pb S S Pb Pb S S Pb Pb S S Pb", "substrate_atoms": 168, "positions_from_the_learned_potential_A": [[3.52, 2.03, 7.11], [3.52, 5.97, 7.12], [3.52, 4.0, 7.11], [1.76, 11.98, 8.18], [1.76, 3.99, 8.04], [1.76, 15.87, 7.97], [1.76, 8.13, 7.97], [1.76, 14.56, 8.12], [1.76, 1.24, 7.9], [1.76, 6.77, 7.9], [1.76, 9.44, 8.11], [3.52, 14.05, 9.04], [3.52, 9.93, 9.05], [3.52, 11.99, 9.03], [1.76, 1.94, 10.01], [1.76, 6.05, 10.01], [1.76, 4.0, 10.06], [3.52, 11.99, 11.08], [3.52, 4.0, 11.07], [3.52, 15.98, 11.07], [3.52, 8.0, 11.07], [3.52, 14.64, 11.1], [3.52, 1.33, 11.04], [3.52, 6.66, 11.04], [3.52, 9.34, 11.1], [1.76, 14.03, 12.08], [1.76, 9.96, 12.08], [1.76, 11.99, 12.08], [0.0, 1.96, 13.1], [0.0, 6.03, 13.1], [0.0, 4.0, 13.1], [1.76, 11.99, 14.11], [1.76, 4.0, 14.11], [1.76, 0.0, 14.11], [1.76, 8.0, 14.11], [1.76, 14.65, 14.11], [1.76, 1.34, 14.11], [1.76, 6.66, 14.11], [1.76, 9.33, 14.11], [3.52, 14.03, 15.13], [3.52, 9.96, 15.13], [3.52, 11.99, 15.13], [1.76, 1.96, 16.14], [1.76, 6.03, 16.14], [1.76, 4.0, 16.14], [3.52, 11.99, 17.16], [3.52, 4.0, 17.16], [3.52, 0.0, 17.16], [3.52, 8.0, 17.16], [3.52, 14.65, 17.16], [3.52, 1.34, 17.16], [3.52, 6.66, 17.16], [3.52, 9.33, 17.16], [1.76, 14.03, 18.18], [1.76, 9.96, 18.18], [1.76, 11.99, 18.18], [0.01, 1.98, 19.17], [7.03, 6.04, 19.17], [0.0, 4.01, 19.19], [1.7, 12.0, 20.22], [1.75, 4.08, 20.17], [1.72, 15.96, 20.18], [1.73, 7.98, 20.18], [1.71, 14.63, 20.21], [1.75, 1.31, 20.14], [1.76, 6.65, 20.13], [1.7, 9.32, 20.22], [3.53, 14.03, 21.16], [3.51, 9.96, 21.08], [3.51, 12.0, 21.11], [1.62, 1.98, 22.13], [1.82, 6.11, 22.18], [1.72, 4.05, 22.23], [6.99, 12.18, 23.49], [0.06, 4.36, 23.37], [7.02, 15.78, 23.27], [7.02, 7.91, 23.4], [7.0, 14.45, 23.45], [0.05, 1.11, 23.12], [0.03, 6.6, 23.17], [7.01, 9.26, 23.56], [1.94, 14.06, 24.23], [1.78, 10.02, 24.38], [1.9, 12.04, 24.33], [7.04, 2.03, 7.11], [7.04, 5.97, 7.12], [7.04, 4.0, 7.11], [5.28, 11.98, 8.18], [5.28, 3.99, 8.04], [5.28, 15.87, 7.97], [5.28, 8.13, 7.97], [5.28, 14.56, 8.12], [5.28, 1.24, 7.9], [5.28, 6.77, 7.9], [5.28, 9.44, 8.11], [0.0, 14.05, 9.04], [7.04, 9.93, 9.05], [7.04, 11.99, 9.03], [5.28, 1.94, 10.01], [5.28, 6.05, 10.01], [5.28, 4.0, 10.06], [0.0, 11.99, 11.08], [7.04, 4.0, 11.07], [7.04, 15.98, 11.07], [7.04, 8.0, 11.07], [0.0, 14.64, 11.1], [0.0, 1.33, 11.04], [0.0, 6.66, 11.04], [0.0, 9.34, 11.1], [5.28, 14.03, 12.08], [5.28, 9.96, 12.08], [5.28, 11.99, 12.08], [3.52, 1.96, 13.1], [3.52, 6.03, 13.1], [3.52, 4.0, 13.1], [5.28, 11.99, 14.11], [5.28, 4.0, 14.11], [5.28, 0.0, 14.11], [5.28, 8.0, 14.11], [5.28, 14.65, 14.11], [5.28, 1.34, 14.11], [5.28, 6.66, 14.11], [5.28, 9.33, 14.11], [7.04, 14.03, 15.13], [7.04, 9.96, 15.13], [7.04, 11.99, 15.13], [5.28, 1.96, 16.14], [5.28, 6.03, 16.14], [5.28, 4.0, 16.14], [7.04, 11.99, 17.16], [7.04, 4.0, 17.16], [7.04, 0.0, 17.16], [7.04, 8.0, 17.16], [7.04, 14.65, 17.16], [7.04, 1.34, 17.16], [7.04, 6.66, 17.16], [7.04, 9.33, 17.16], [5.28, 14.03, 18.18], [5.28, 9.96, 18.18], [5.28, 11.99, 18.18], [3.53, 1.97, 19.21], [3.55, 6.04, 19.18], [3.54, 4.01, 19.23], [5.32, 11.96, 20.21], [5.32, 4.01, 20.24], [5.32, 0.03, 20.21], [5.31, 8.0, 20.21], [5.31, 14.68, 20.2], [5.32, 1.37, 20.21], [5.29, 6.66, 20.19], [5.32, 9.34, 20.22], [7.02, 14.01, 21.28], [7.03, 9.94, 21.42], [7.02, 11.98, 21.38], [5.44, 1.96, 22.27], [5.23, 6.1, 22.27], [5.38, 4.03, 22.33], [3.52, 11.76, 23.08], [3.53, 3.69, 22.89], [3.51, 0.23, 23.08], [3.51, 8.21, 23.1], [3.51, 14.88, 23.05], [3.5, 1.57, 23.05], [3.5, 6.89, 23.06], [3.51, 9.55, 23.13], [5.06, 14.09, 24.32], [5.19, 9.95, 24.47], [5.08, 12.02, 24.39], [5.0, 15.86, 50.49], [3.72, 13.86, 49.19], [0.03, 15.86, 48.86], [5.96, 13.86, 47.2], [2.41, 15.86, 47.18], [4.7, 15.86, 45.3], [1.27, 13.86, 45.47], [0.02, 15.86, 43.57], [3.54, 13.86, 43.57], [5.89, 13.86, 41.77], [2.37, 15.86, 41.77], [1.19, 13.86, 39.97], [4.71, 15.86, 39.97], [0.02, 15.86, 38.17], [3.54, 13.86, 38.17], [2.37, 15.86, 36.36], [5.89, 13.86, 36.36], [1.19, 13.86, 34.56], [4.71, 15.86, 34.56], [3.54, 13.86, 32.76], [0.02, 15.86, 32.76], [2.24, 0.02, 30.92], [5.99, 13.83, 30.77], [4.49, 15.64, 28.57], [1.16, 13.79, 29.0], [3.47, 14.87, 26.12], [6.96, 15.9, 27.51], [1.31, 1.18, 25.53], [5.0, 3.87, 50.49], [3.72, 1.86, 49.19], [0.03, 3.87, 48.86], [5.96, 1.87, 47.2], [2.41, 3.87, 47.18], [4.7, 3.87, 45.3], [1.27, 1.87, 45.47], [0.02, 3.87, 43.57], [3.54, 1.87, 43.57], [5.89, 1.87, 41.77], [2.37, 3.87, 41.77], [1.19, 1.87, 39.97], [4.71, 3.87, 39.97], [0.02, 3.87, 38.17], [3.54, 1.87, 38.17], [2.37, 3.87, 36.36], [5.89, 1.87, 36.36], [1.19, 1.87, 34.56], [4.71, 3.87, 34.56], [3.54, 1.87, 32.76], [0.02, 3.87, 32.76], [2.5, 3.87, 30.98], [5.81, 1.81, 31.09], [4.74, 3.8, 29.42], [1.01, 1.84, 29.3], [3.4, 2.01, 27.65], [0.73, 3.84, 25.81], [3.49, 3.85, 25.84], [5.0, 7.86, 50.49], [3.72, 5.86, 49.19], [0.03, 7.87, 48.86], [5.96, 5.87, 47.2], [2.41, 7.86, 47.18], [4.7, 7.87, 45.3], [1.27, 5.87, 45.47], [0.02, 7.87, 43.57], [3.54, 5.87, 43.57], [5.89, 5.87, 41.77], [2.37, 7.87, 41.77], [1.19, 5.87, 39.97], [4.71, 7.87, 39.97], [0.02, 7.87, 38.17], [3.54, 5.87, 38.17], [2.37, 7.87, 36.36], [5.89, 5.87, 36.36], [1.19, 5.87, 34.56], [4.71, 7.87, 34.56], [3.54, 5.87, 32.76], [0.02, 7.87, 32.76], [2.28, 7.71, 30.9], [5.78, 6.03, 30.94], [4.72, 7.95, 29.0], [1.08, 5.87, 29.23], [3.53, 5.76, 27.62], [0.02, 7.84, 27.47], [1.93, 6.94, 25.67], [5.0, 11.86, 50.49], [3.72, 9.86, 49.19], [0.03, 11.86, 48.86], [5.96, 9.87, 47.2], [2.41, 11.86, 47.18], [4.7, 11.86, 45.3], [1.27, 9.86, 45.47], [0.02, 11.87, 43.57], [3.54, 9.87, 43.57], [5.89, 9.87, 41.77], [2.37, 11.87, 41.77], [1.19, 9.87, 39.97], [4.71, 11.87, 39.97], [0.02, 11.87, 38.17], [3.54, 9.87, 38.17], [2.37, 11.87, 36.36], [5.89, 9.87, 36.36], [1.19, 9.87, 34.56], [4.71, 11.87, 34.56], [3.54, 9.87, 32.76], [0.02, 11.87, 32.76], [2.34, 11.88, 31.15], [6.02, 9.87, 30.83], [4.89, 11.81, 29.29], [1.3, 9.88, 28.84], [3.35, 9.16, 26.28], [6.98, 11.82, 27.54], [3.45, 12.08, 26.15]], "relaxed_positions_A": [[3.52, 2.03, 7.11], [3.52, 5.97, 7.12], [3.52, 4.0, 7.11], [1.76, 11.98, 8.18], [1.76, 3.99, 8.04], [1.76, 15.87, 7.97], [1.76, 8.13, 7.97], [1.76, 14.56, 8.12], [1.76, 1.24, 7.9], [1.76, 6.77, 7.9], [1.76, 9.44, 8.11], [3.52, 14.05, 9.04], [3.52, 9.93, 9.05], [3.52, 11.99, 9.03], [1.76, 1.94, 10.01], [1.76, 6.05, 10.01], [1.76, 4.0, 10.06], [3.52, 11.99, 11.08], [3.52, 4.0, 11.07], [3.52, 15.98, 11.07], [3.52, 8.0, 11.07], [3.52, 14.64, 11.1], [3.52, 1.33, 11.04], [3.52, 6.66, 11.04], [3.52, 9.34, 11.1], [1.76, 14.03, 12.08], [1.76, 9.96, 12.08], [1.76, 11.99, 12.08], [0.0, 1.96, 13.1], [0.0, 6.03, 13.1], [0.0, 4.0, 13.1], [1.76, 11.99, 14.11], [1.76, 4.0, 14.11], [1.76, 0.0, 14.11], [1.76, 8.0, 14.11], [1.76, 14.65, 14.11], [1.76, 1.34, 14.11], [1.76, 6.66, 14.11], [1.76, 9.33, 14.11], [3.52, 14.03, 15.13], [3.52, 9.96, 15.13], [3.52, 11.99, 15.13], [1.76, 1.96, 16.14], [1.76, 6.03, 16.14], [1.76, 4.0, 16.14], [3.52, 11.99, 17.16], [3.52, 4.0, 17.16], [3.52, 0.0, 17.16], [3.52, 8.0, 17.16], [3.52, 14.65, 17.16], [3.52, 1.34, 17.16], [3.52, 6.66, 17.16], [3.52, 9.33, 17.16], [1.76, 14.03, 18.18], [1.76, 9.96, 18.18], [1.76, 11.99, 18.18], [0.01, 1.97, 19.17], [7.02, 6.05, 19.18], [-0.0, 4.01, 19.19], [1.7, 12.01, 20.22], [1.75, 4.08, 20.18], [1.72, 15.96, 20.18], [1.73, 7.98, 20.18], [1.7, 14.62, 20.21], [1.75, 1.31, 20.14], [1.76, 6.64, 20.13], [1.7, 9.32, 20.22], [3.53, 14.05, 21.16], [3.5, 9.95, 21.08], [3.51, 12.01, 21.12], [1.62, 1.96, 22.14], [1.82, 6.11, 22.18], [1.71, 4.04, 22.23], [6.99, 12.18, 23.5], [0.06, 4.36, 23.37], [7.02, 15.78, 23.28], [7.02, 7.92, 23.39], [7.0, 14.45, 23.46], [0.04, 1.11, 23.12], [0.02, 6.6, 23.16], [7.01, 9.27, 23.55], [1.94, 14.07, 24.23], [1.79, 10.01, 24.38], [1.9, 12.04, 24.34], [7.04, 2.03, 7.11], [7.04, 5.97, 7.12], [7.04, 4.0, 7.11], [5.28, 11.98, 8.18], [5.28, 3.99, 8.04], [5.28, 15.87, 7.97], [5.28, 8.13, 7.97], [5.28, 14.56, 8.12], [5.28, 1.24, 7.9], [5.28, 6.77, 7.9], [5.28, 9.44, 8.11], [0.0, 14.05, 9.04], [7.04, 9.93, 9.05], [7.04, 11.99, 9.03], [5.28, 1.94, 10.01], [5.28, 6.05, 10.01], [5.28, 4.0, 10.06], [0.0, 11.99, 11.08], [7.04, 4.0, 11.07], [7.04, 15.98, 11.07], [7.04, 8.0, 11.07], [0.0, 14.64, 11.1], [0.0, 1.33, 11.04], [0.0, 6.66, 11.04], [0.0, 9.34, 11.1], [5.28, 14.03, 12.08], [5.28, 9.96, 12.08], [5.28, 11.99, 12.08], [3.52, 1.96, 13.1], [3.52, 6.03, 13.1], [3.52, 4.0, 13.1], [5.28, 11.99, 14.11], [5.28, 4.0, 14.11], [5.28, 0.0, 14.11], [5.28, 8.0, 14.11], [5.28, 14.65, 14.11], [5.28, 1.34, 14.11], [5.28, 6.66, 14.11], [5.28, 9.33, 14.11], [7.04, 14.03, 15.13], [7.04, 9.96, 15.13], [7.04, 11.99, 15.13], [5.28, 1.96, 16.14], [5.28, 6.03, 16.14], [5.28, 4.0, 16.14], [7.04, 11.99, 17.16], [7.04, 4.0, 17.16], [7.04, 0.0, 17.16], [7.04, 8.0, 17.16], [7.04, 14.65, 17.16], [7.04, 1.34, 17.16], [7.04, 6.66, 17.16], [7.04, 9.33, 17.16], [5.28, 14.03, 18.18], [5.28, 9.96, 18.18], [5.28, 11.99, 18.18], [3.53, 1.96, 19.21], [3.55, 6.05, 19.18], [3.54, 4.0, 19.22], [5.33, 11.96, 20.22], [5.32, 4.01, 20.24], [5.32, 0.03, 20.21], [5.31, 8.0, 20.21], [5.32, 14.68, 20.2], [5.31, 1.37, 20.21], [5.29, 6.66, 20.2], [5.32, 9.34, 20.22], [7.02, 14.02, 21.29], [7.03, 9.94, 21.42], [7.03, 11.98, 21.39], [5.44, 1.95, 22.28], [5.22, 6.1, 22.28], [5.37, 4.03, 22.33], [3.52, 11.77, 23.09], [3.52, 3.69, 22.92], [3.51, 0.22, 23.09], [3.51, 8.2, 23.11], [3.51, 14.87, 23.06], [3.49, 1.56, 23.06], [3.49, 6.88, 23.07], [3.51, 9.55, 23.13], [5.06, 14.1, 24.34], [5.18, 9.95, 24.47], [5.08, 12.02, 24.41], [5.01, 15.86, 50.49], [3.73, 13.86, 49.19], [0.03, 15.86, 48.86], [5.96, 13.87, 47.2], [2.42, 15.86, 47.17], [4.71, 15.86, 45.29], [1.28, 13.86, 45.46], [0.03, 15.86, 43.57], [3.55, 13.87, 43.57], [5.9, 13.87, 41.76], [2.37, 15.86, 41.76], [1.2, 13.87, 39.96], [4.72, 15.86, 39.96], [0.03, 15.86, 38.16], [3.55, 13.87, 38.16], [2.37, 15.86, 36.36], [5.9, 13.87, 36.36], [1.2, 13.87, 34.56], [4.72, 15.86, 34.56], [3.55, 13.87, 32.76], [0.03, 15.86, 32.76], [2.24, 0.03, 30.91], [6.0, 13.83, 30.78], [4.48, 15.62, 28.63], [1.17, 13.77, 28.99], [3.45, 14.87, 26.14], [6.96, 15.9, 27.57], [1.34, 1.18, 25.58], [5.01, 3.87, 50.49], [3.73, 1.87, 49.19], [0.03, 3.87, 48.86], [5.96, 1.87, 47.2], [2.42, 3.87, 47.17], [4.71, 3.87, 45.29], [1.28, 1.87, 45.46], [0.03, 3.87, 43.57], [3.55, 1.87, 43.57], [5.9, 1.87, 41.76], [2.37, 3.87, 41.76], [1.2, 1.87, 39.96], [4.72, 3.87, 39.96], [0.03, 3.87, 38.16], [3.55, 1.87, 38.16], [2.37, 3.87, 36.36], [5.9, 1.87, 36.36], [1.2, 1.87, 34.56], [4.72, 3.87, 34.56], [3.55, 1.87, 32.76], [0.03, 3.87, 32.76], [2.51, 3.87, 31.0], [5.81, 1.79, 31.1], [4.75, 3.8, 29.43], [1.0, 1.87, 29.31], [3.4, 1.98, 27.66], [0.76, 3.87, 25.82], [3.54, 3.86, 25.87], [5.01, 7.86, 50.49], [3.73, 5.86, 49.19], [0.03, 7.87, 48.86], [5.96, 5.87, 47.2], [2.42, 7.87, 47.17], [4.71, 7.87, 45.29], [1.28, 5.87, 45.46], [0.03, 7.87, 43.57], [3.55, 5.87, 43.57], [5.9, 5.87, 41.76], [2.37, 7.87, 41.76], [1.2, 5.87, 39.96], [4.72, 7.87, 39.96], [0.03, 7.87, 38.16], [3.55, 5.87, 38.16], [2.37, 7.87, 36.36], [5.9, 5.87, 36.36], [1.2, 5.87, 34.56], [4.72, 7.87, 34.56], [3.55, 5.87, 32.76], [0.03, 7.87, 32.76], [2.25, 7.7, 30.89], [5.78, 6.04, 30.93], [4.72, 7.98, 29.05], [1.08, 5.83, 29.23], [3.56, 5.78, 27.64], [0.02, 7.85, 27.53], [1.9, 6.91, 25.7], [5.01, 11.86, 50.49], [3.73, 9.86, 49.19], [0.03, 11.87, 48.86], [5.96, 9.87, 47.2], [2.42, 11.86, 47.17], [4.71, 11.87, 45.29], [1.28, 9.86, 45.46], [0.03, 11.87, 43.57], [3.55, 9.87, 43.57], [5.9, 9.87, 41.76], [2.37, 11.87, 41.76], [1.2, 9.87, 39.96], [4.72, 11.87, 39.96], [0.03, 11.87, 38.16], [3.55, 9.87, 38.16], [2.37, 11.87, 36.36], [5.9, 9.87, 36.36], [1.2, 9.87, 34.56], [4.72, 11.87, 34.56], [3.55, 9.87, 32.76], [0.03, 11.87, 32.76], [2.36, 11.88, 31.17], [6.03, 9.87, 30.86], [4.88, 11.8, 29.31], [1.36, 9.89, 28.81], [3.32, 9.17, 26.29], [6.94, 11.81, 27.56], [3.44, 12.07, 26.15]], "largest_force_eV_per_A": 0.038}, "notes_on_the_results": {"warnings": ["PbS's bare levels, and so the dipole, are those of its partly filled plane, and may be far from a real surface's. So may the line-up, where the crystals hardly bond.", "Spin–orbit coupling may close or invert PbS's gap, so its edges may be out by a few tenths of an eV.", "The joined cell has rearranged, moving an atom of S in PbS by 1.7 Å, and another search could end elsewhere.", "The comparison with measurements had no search of the whole zone, and took every spin–orbit shift from r²SCAN, so it doesn't test how the edges of PbS are found here."]}, "run_times": ["structure search with the learned potential PET-MAD and D3 (280 atoms): 968 s on 16 vCPUs (AMD EPYC).", "r²SCAN+rVV10 potentials and edges of a bulk crystal in our DFT code, 2 runs (2 to 14 atoms): 5 s each on 16 vCPUs (AMD EPYC).", "HSE06 band edges of a bulk crystal in our DFT code, 2 runs (2 to 14 atoms): 7 to 8 s each on 16 vCPUs (AMD EPYC).", "r²SCAN+rVV10 relaxation of a slab in our DFT code, 3 runs (112 to 280 atoms): 101 to 521 s each on 16 vCPUs (AMD EPYC).", "r²SCAN+rVV10 single point of a slab in our DFT code (280 atoms): 351 s on 60 vCPUs (AMD EPYC).", "r²SCAN+rVV10 single point of a slab in our DFT code, 2 runs (112 to 168 atoms): 177 to 197 s each on 16 vCPUs (AMD EPYC, Intel Xeon).", "HSE06 band edges of Mg₃BN₃, at listed points and over the zone, in our DFT code (14 atoms): 11 s on 16 vCPUs (Intel Xeon).", "HSE06 band edges of PbS, at listed points and over the zone, in our DFT code (2 atoms): 9 s on 16 vCPUs (AMD EPYC).", "HSE06 band edges of PbS over the zone, without and with spin–orbit coupling, each started from r²SCAN, in our DFT code (2 atoms): 54 s on 16 vCPUs (Intel Xeon)."]}